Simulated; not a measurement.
{"material": "amorphous Ge₂₀Te₈₀", "family": "chalcogenide glasses", "design": {"Ge": 20, "As": 0, "Sb": 0, "Si": 0, "Ga": 0, "chalcogens": {"Te": 100}}, "nominal_atomic_percent": {"Ge": 20, "Te": 80.0}, "method": "One small cell of this glass, which a learned potential quenched from the melt. r²SCAN-D3 in the DFT code relaxed the atoms without spin, in a cell whose volume the potential had set, and HSE06 was run on the result. A gap lies between a cell's highest filled and lowest empty levels at Γ. The gap without tail states leaves about four orbitals per hundred atoms out of each band. The formation energy is from the elements' crystals, with no correction. The quench is many orders of magnitude faster than any real melt's, and the glass has no hydrogen or pores, so a deposited film may be denser or lighter. This composition may crystallise or unmix when it is really melted. In tests r²SCAN-D3 lowered the potential's resting cells by 20 to 75 meV/atom, so the potential's structures are approximate.", "check_against_measurements": "None of these values has been checked against measurements.", "atoms_in_the_cell": {"Ge": 16, "Te": 64}, "shows_crystalline_order": false, "formation_energy_ev_per_atom": 0.069, "r2scan_gap_ev": 0.399, "r2scan_gap_without_tail_states_ev": 0.973, "hse06_gap_ev": 0.608, "hse06_gap_without_tail_states_ev": 1.311, "relaxation": {"converged": true, "steps": 41, "energy_change_ev": -3.848, "largest_force_left_ev_per_angstrom": 0.046}, "structure_from_the_learned_potential": {"cubic_cell_side_angstrom": 14.225, "positions_angstrom": {"Ge": [[10.369, 6.494, 3.429], [2.164, 5.165, 4.203], [4.324, 12.399, 1.821], [10.724, 5.596, 13.825], [6.891, 0.748, 3.545], [3.345, 6.401, 11.456], [13.078, 12.481, 1.793], [6.022, 13.529, 9.851], [13.361, 0.504, 13.067], [11.474, 10.033, 4.538], [6.878, 8.135, 11.129], [0.364, 7.996, 10.836], [8.227, 9.061, 4.915], [6.573, 11.611, 13.041], [9.778, 2.341, 5.225], [10.092, 0.662, 1.152]], "Te": [[12.879, 10.374, 8.306], [3.305, 4.144, 7.693], [10.575, 12.301, 0.998], [7.291, 2.996, 4.821], [13.392, 6.13, 2.089], [7.554, 1.344, 1.081], [0.97, 13.884, 6.689], [0.558, 2.055, 11.505], [10.891, 1.433, 12.983], [12.903, 4.24, 0.121], [9.836, 10.323, 6.56], [11.319, 1.905, 3.14], [13.924, 4.309, 4.231], [4.862, 11.386, 6.99], [12.072, 5.054, 10.358], [9.606, 4.733, 11.595], [5.143, 8.513, 0.432], [12.568, 13.163, 9.52], [6.245, 1.555, 8.561], [2.648, 10.422, 2.435], [11.922, 8.15, 11.015], [11.524, 8.115, 13.755], [9.766, 9.15, 2.631], [1.222, 5.783, 9.783], [2.612, 5.407, 1.641], [8.333, 7.5, 9.059], [3.836, 1.935, 0.546], [4.454, 8.708, 10.146], [8.385, 6.479, 5.346], [6.58, 3.52, 12.073], [2.103, 11.494, 5.9], [7.137, 14.005, 12.14], [12.413, 2.09, 9.861], [3.536, 3.142, 5.126], [9.652, 0.136, 6.691], [4.38, 14.202, 3.718], [4.697, 6.515, 7.082], [1.211, 9.934, 9.292], [3.442, 13.494, 13.834], [8.389, 13.011, 4.42], [6.255, 6.305, 12.989], [8.984, 5.25, 1.478], [9.008, 1.75, 9.04], [13.194, 2.791, 7.076], [1.658, 7.8, 13.05], [3.461, 12.992, 10.092], [14.184, 0.58, 1.31], [2.419, 7.425, 5.488], [13.464, 12.315, 12.009], [5.94, 7.245, 2.788], [13.2, 8.092, 4.987], [8.395, 9.951, 12.24], [7.234, 11.585, 8.651], [0.515, 10.777, 0.644], [3.807, 2.952, 12.176], [6.819, 11.651, 1.458], [10.892, 4.309, 6.588], [5.234, 4.575, 1.844], [2.945, 0.845, 8.227], [12.964, 12.187, 4.372], [5.703, 9.846, 4.743], [12.451, 7.531, 7.586], [4.094, 10.786, 12.316], [6.873, 5.238, 8.716]]}}, "structure_relaxed_by_dft": {"cubic_cell_side_angstrom": 14.225, "positions_angstrom": {"Ge": [[10.246, 6.48, 3.548], [2.239, 5.191, 4.262], [4.088, 12.742, 1.932], [10.761, 5.195, 13.677], [6.935, 0.691, 3.856], [3.354, 6.626, 11.769], [12.4, 12.33, 2.104], [6.187, 13.527, 9.788], [12.766, 14.119, 13.143], [11.77, 9.662, 4.319], [6.918, 8.274, 10.989], [0.235, 8.281, 10.949], [8.555, 9.352, 5.247], [6.307, 11.65, 13.012], [9.889, 2.468, 5.224], [9.888, 0.808, 1.272]], "Te": [[12.975, 10.547, 8.491], [3.45, 4.215, 7.97], [9.865, 12.462, 1.495], [7.369, 2.994, 5.055], [13.402, 5.952, 1.61], [7.331, 1.264, 1.338], [1.094, 13.564, 6.532], [0.398, 1.018, 11.691], [10.617, 1.418, 13.043], [13.029, 3.876, 14.064], [11.119, 8.451, 6.514], [11.439, 1.882, 3.158], [14.09, 4.123, 3.826], [5.034, 11.043, 7.234], [12.691, 4.931, 10.293], [9.627, 4.641, 11.416], [4.841, 7.624, 13.833], [11.59, 12.576, 9.756], [6.67, 1.471, 8.427], [2.049, 11.338, 2.821], [11.819, 8.347, 10.938], [11.475, 7.716, 13.672], [9.717, 9.217, 2.703], [0.849, 6.314, 9.343], [2.92, 5.248, 1.721], [8.299, 7.946, 8.807], [3.184, 2.213, 0.695], [4.417, 8.917, 10.317], [7.739, 6.729, 4.851], [6.45, 3.573, 12.251], [2.193, 11.214, 5.577], [7.181, 13.951, 12.135], [13.128, 2.23, 9.707], [3.584, 3.257, 5.392], [10.439, 0.426, 6.805], [4.368, 0.232, 3.887], [4.992, 6.445, 7.604], [1.166, 10.483, 9.869], [3.259, 13.74, 13.908], [8.081, 12.954, 5.252], [7.137, 6.345, 12.873], [9.222, 4.937, 1.542], [9.347, 1.614, 9.049], [13.275, 3.802, 6.602], [1.381, 7.734, 13.194], [3.574, 13.303, 9.926], [13.705, 0.225, 1.331], [2.681, 7.454, 5.506], [12.232, 11.645, 12.455], [6.159, 7.474, 2.606], [13.994, 8.58, 3.565], [8.207, 9.936, 12.533], [7.362, 11.387, 8.735], [13.548, 10.439, 0.793], [3.714, 3.383, 12.467], [6.251, 11.372, 1.372], [10.701, 4.649, 6.415], [5.617, 4.782, 2.084], [3.139, 0.763, 7.695], [12.369, 12.167, 4.723], [6.135, 10.979, 4.662], [14.176, 7.702, 6.299], [3.89, 11.018, 12.201], [7.425, 5.343, 8.593]]}}, "run_times": ["a learned potential's quench at 0.5 K/ps in LAMMPS, 4 melts to a run, 4 runs (400 atoms): 4,425 to 6,934 s each on 4 vCPUs (AMD EPYC, Intel Xeon).", "a learned potential's quench of 6 small cells in LAMMPS (80 atoms): 239 s on 4 vCPUs (AMD EPYC).", "r²SCAN-D3 relaxation, 6 runs (80 atoms): 156 to 658 s each on 16 vCPUs (AMD EPYC, Intel Xeon).", "r²SCAN-D3 single point, 6 runs (80 atoms): 8 to 53 s each on 16 vCPUs (AMD EPYC, Intel Xeon).", "HSE06 single point, 6 runs (80 atoms): 32 to 57 s each on 16 vCPUs (AMD EPYC, Intel Xeon)."]}